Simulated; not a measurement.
{"material": "amorphous Si₉₄Al₆ oxynitride with 8% N", "family": "silicate, aluminate and oxynitride glasses", "design": {"Al": 6, "Mg": 0, "Sr": 0, "La": 0, "Y": 0, "Sc": 0, "Ta": 0, "Ti": 0, "nitrogen": 8}, "nominal_atomic_percent": {"Si": 32.48, "Al": 2.07, "O": 60.21, "N": 5.24}, "method": "One small cell of this glass, which a learned potential quenched from the melt. r²SCAN in the DFT code relaxed the atoms without spin, in a cell whose volume the potential had set, and HSE06 was run on the result. A gap lies between a cell's highest filled and lowest empty levels at Γ, so tail and defect states count. The formation energy is from the elements' crystals and O₂ and N₂ molecules, with no correction. The quench is many orders of magnitude faster than any real melt's, and the glass has no hydrogen or pores, so a deposited film may be denser or lighter. This composition may crystallise, unmix or lose nitrogen when it is really melted.", "check_against_measurements": "None of these values has been checked against measurements.", "atoms_in_the_cell": {"Al": 2, "N": 4, "O": 49, "Si": 26}, "shows_crystalline_order": false, "formation_energy_ev_per_atom": -2.717, "r2scan_gap_ev": 3.207, "hse06_gap_ev": 4.209, "relaxation": {"converged": true, "steps": 6, "energy_change_ev": -0.128, "largest_force_left_ev_per_angstrom": 0.052}, "structure_from_the_learned_potential": {"cubic_cell_side_angstrom": 10.559, "positions_angstrom": {"Al": [[0.615, 1.603, 2.794], [9.677, 9.599, 3.897]], "N": [[8.929, 4.583, 4.382], [5.808, 0.446, 6.18], [7.384, 9.196, 6.571], [4.045, 7.507, 7.233]], "O": [[5.551, 9.432, 8.555], [2.342, 6.498, 2.952], [9.678, 0.433, 2.691], [4.281, 0.144, 1.397], [0.442, 9.529, 5.013], [1.093, 4.745, 10.52], [9.547, 2.074, 8.455], [8.993, 1.135, 0.154], [9.057, 5.356, 10.334], [4.903, 7.307, 9.934], [2.815, 0.66, 9.762], [5.529, 2.2, 2.604], [4.921, 6.602, 2.139], [3.622, 5.382, 0.461], [4.28, 2.382, 4.989], [3.024, 0.139, 5.808], [9.495, 9.271, 0.939], [3.277, 3.192, 9.813], [7.208, 6.489, 5.499], [10.181, 5.601, 2.12], [7.99, 9.449, 4.162], [6.185, 4.141, 4.423], [8.064, 4.088, 1.838], [0.473, 8.392, 2.819], [0.42, 7.251, 0.294], [7.286, 0.78, 8.614], [0.432, 6.864, 4.893], [4.22, 6.225, 4.75], [1.517, 2.549, 8.164], [1.83, 1.285, 1.62], [5.418, 8.49, 5.047], [10.519, 5.08, 6.693], [3.976, 1.79, 7.608], [1.816, 9.416, 0.787], [7.081, 0.174, 1.538], [6.706, 7.062, 8.004], [7.947, 4.165, 6.541], [7.577, 3.162, 9.899], [2.681, 8.24, 4.822], [3.963, 4.267, 3.109], [2.737, 5.416, 8.584], [1.25, 7.273, 7.376], [0.688, 0.486, 6.964], [5.721, 10.426, 3.684], [1.23, 1.295, 4.357], [6.372, 5.325, 0.252], [10.23, 2.661, 6.093], [9.235, 7.317, 6.956], [10.412, 3.096, 2.64]], "Si": [[6.524, 9.744, 5.003], [8.29, 1.788, 9.396], [3.864, 5.884, 3.191], [0.211, 1.935, 7.446], [5.028, 6.172, 0.556], [2.677, 6.762, 7.798], [5.629, 0.585, 2.275], [2.624, 4.63, 10.035], [5.0, 3.202, 3.789], [7.759, 4.478, 0.285], [9.403, 4.304, 2.775], [1.507, 7.545, 3.898], [7.396, 4.905, 5.149], [1.401, 0.202, 5.504], [4.278, 1.18, 6.107], [9.487, 4.064, 5.934], [2.731, 0.261, 0.795], [4.122, 7.698, 5.438], [0.035, 6.669, 6.441], [6.545, 10.31, 7.562], [7.637, 7.536, 6.722], [10.47, 5.716, 0.524], [8.704, 0.112, 1.346], [0.441, 8.624, 1.143], [2.91, 1.975, 8.809], [5.341, 7.83, 8.452]]}}, "structure_relaxed_by_dft": {"cubic_cell_side_angstrom": 10.559, "positions_angstrom": {"Al": [[0.656, 1.646, 2.806], [9.662, 9.685, 3.945]], "N": [[8.912, 4.561, 4.376], [5.812, 0.44, 6.216], [7.388, 9.182, 6.581], [4.06, 7.477, 7.22]], "O": [[5.54, 9.387, 8.551], [2.363, 6.487, 2.954], [9.708, 0.47, 2.709], [4.288, 0.156, 1.393], [0.459, 9.543, 5.006], [1.071, 4.751, 10.558], [9.521, 2.031, 8.452], [8.994, 1.15, 0.182], [9.05, 5.361, 10.319], [4.884, 7.248, 9.909], [2.82, 0.673, 9.754], [5.532, 2.209, 2.602], [4.94, 6.578, 2.126], [3.616, 5.345, 0.496], [4.284, 2.363, 4.986], [3.032, 0.134, 5.817], [9.495, 9.29, 0.968], [3.254, 3.203, 9.797], [7.197, 6.485, 5.489], [10.136, 5.624, 2.11], [7.977, 9.537, 4.166], [6.183, 4.128, 4.442], [8.076, 4.059, 1.813], [0.509, 8.4, 2.81], [0.415, 7.268, 0.293], [7.274, 0.739, 8.659], [0.433, 6.836, 4.84], [4.246, 6.228, 4.739], [1.477, 2.552, 8.181], [1.856, 1.324, 1.613], [5.423, 8.498, 5.068], [10.545, 5.055, 6.641], [3.943, 1.808, 7.598], [1.817, 9.441, 0.79], [7.09, 0.199, 1.579], [6.725, 7.031, 7.999], [7.963, 4.196, 6.555], [7.577, 3.157, 9.875], [2.697, 8.225, 4.804], [3.958, 4.256, 3.122], [2.706, 5.488, 8.655], [1.284, 7.243, 7.273], [0.7, 0.483, 6.955], [5.66, 10.448, 3.714], [1.259, 1.327, 4.371], [6.372, 5.303, 0.241], [10.191, 2.631, 6.094], [9.245, 7.301, 6.91], [10.435, 3.131, 2.632]], "Si": [[6.511, 9.779, 5.028], [8.275, 1.762, 9.414], [3.877, 5.873, 3.186], [0.187, 1.917, 7.445], [5.026, 6.133, 0.55], [2.688, 6.753, 7.761], [5.623, 0.588, 2.298], [2.595, 4.629, 10.064], [5.003, 3.19, 3.796], [7.763, 4.461, 0.27], [9.395, 4.309, 2.769], [1.517, 7.549, 3.877], [7.392, 4.899, 5.159], [1.421, 0.217, 5.501], [4.283, 1.175, 6.112], [9.482, 4.046, 5.923], [2.742, 0.289, 0.79], [4.133, 7.702, 5.421], [0.031, 6.642, 6.388], [6.552, 10.28, 7.584], [7.639, 7.525, 6.708], [10.442, 5.743, 0.528], [8.708, 0.135, 1.383], [0.446, 8.647, 1.145], [2.88, 1.982, 8.795], [5.367, 7.79, 8.45]]}}, "run_times": ["a learned potential's quench at 7 K/ps in LAMMPS, 4 melts to a run, 4 runs (399 to 402 atoms): 3,633 to 4,667 s each on 4 vCPUs (AMD EPYC).", "a learned potential's quench of 6 small cells in LAMMPS (81 atoms): 297 s on 4 vCPUs (AMD EPYC).", "r²SCAN relaxation, 6 runs (81 atoms): 27 to 55 s each on 16 vCPUs (Intel Xeon).", "r²SCAN single point, 6 runs (81 atoms): 9 to 14 s each on 16 vCPUs (Intel Xeon).", "HSE06 single point, 6 runs (81 atoms): 18 to 41 s each on 16 vCPUs (Intel Xeon)."]}